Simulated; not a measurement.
{"series": "Ar in silicides, at vacancies", "what_changes": "the host", "about": "These values are gathered from the members' own records, and the series may have further members that aren't given here. A pair of members is compared in the methods that have both. The methods disagree on it if two put it in opposite orders, each by more than any stated margin, and it's otherwise too close to tell if one is within that margin. Signs are counted likewise. A percentage is null where the mean size is within the margin. Agreement between methods doesn't show that they're right.", "quantities": [{"quantity": "the static solution energy from the guest's element, with the removed atom going to its own pure element, in eV", "methods_and_checks": ["The guest's element is taken as Ar gas. Calculated in VASP, in an ideal crystal, at r²SCAN's structures, which began from learned potentials' searches. The other methods are single points. We found no sound measurement for this sort of guest and host, so these values are unchecked."], "members": [{"member": "C49 TiSi₂ (Si site)", "note": "In the lowest interstitial at least one of the host's atoms has left its own site, which may take a high barrier. The values assume that such an atom stays near, though it may go off altogether and leave the guest with a vacancy. Si has 2 kinds of site, and its lowest vacancy found is on the Wyckoff site 4c alone, and on another site 4c with the guest, so the binding energy includes that move. Its own record lists a doubt.", "r²SCAN": 6.9, "r²SCAN+rVV10": 6.83, "PBEsol": 6.85, "RPBE": 7.01}, {"member": "C49 TiSi₂ (Ti site)", "note": "In the lowest interstitial at least one of the host's atoms has left its own site, which may take a high barrier. The values assume that such an atom stays near, though it may go off altogether and leave the guest with a vacancy. Its own record lists a doubt.", "r²SCAN": 9.56, "r²SCAN+rVV10": 9.44, "PBEsol": 8.9, "RPBE": 9.15}, {"member": "TiSi (Si site)", "note": "Its own record lists a doubt.", "r²SCAN": 7.24, "r²SCAN+rVV10": 7.14, "PBEsol": 7.03, "RPBE": 7.39}, {"member": "TiSi (Ti site)", "note": "Its own record lists a doubt.", "r²SCAN": 9.27, "r²SCAN+rVV10": 9.17, "PBEsol": 8.82, "RPBE": 9.04}, {"member": "TiSi₂ (Si site)", "note": "Its own record lists a doubt.", "r²SCAN": 6.3, "r²SCAN+rVV10": 6.21, "PBEsol": 6.33, "RPBE": 6.67}, {"member": "TiSi₂ (Ti site)", "note": "That vacancy isn't a plain one: with the guest a host atom takes another element's site. Its own record lists a doubt.", "r²SCAN": 9.63, "r²SCAN+rVV10": 9.55, "PBEsol": 9.37, "RPBE": 9.62}, {"member": "Ti₅Si₃ (Si site)", "r²SCAN": 8.15, "r²SCAN+rVV10": 8.05, "PBEsol": 7.81, "RPBE": 8.25}, {"member": "Ti₅Si₃ (Ti site)", "note": "Ti has 2 kinds of site, and its lowest vacancy found is on the Wyckoff site 4d alone, and on the site 6g with the guest, so the binding energy includes that move.", "r²SCAN": 6.85, "r²SCAN+rVV10": 6.77, "PBEsol": 6.64, "RPBE": 7.06}, {"member": "VSi₂ (Si site)", "note": "In the lowest interstitial at least one of the host's atoms has left its own site, which may take a high barrier. The values assume that such an atom stays near, though it may go off altogether and leave the guest with a vacancy. Its own record lists a doubt.", "r²SCAN": 8.51, "r²SCAN+rVV10": 8.4, "PBEsol": 8.2, "RPBE": 8.58}, {"member": "VSi₂ (V site)", "note": "In the lowest interstitial at least one of the host's atoms has left its own site, which may take a high barrier. The values assume that such an atom stays near, though it may go off altogether and leave the guest with a vacancy. Its own record lists a doubt.", "r²SCAN": 11.11, "r²SCAN+rVV10": 10.99, "PBEsol": 10.29, "RPBE": 10.71}, {"member": "CoSi (Co site)", "note": "Its own record lists a doubt.", "r²SCAN": 11.45, "r²SCAN+rVV10": 11.34, "PBEsol": 10.84, "RPBE": 11.03}, {"member": "CoSi (Si site)", "note": "Its own record lists a doubt.", "r²SCAN": 10.3, "r²SCAN+rVV10": 10.22, "PBEsol": 9.77, "RPBE": 9.95}, {"member": "CoSi₂ (Co site)", "r²SCAN": 8.0, "r²SCAN+rVV10": 7.91, "PBEsol": 8.01, "RPBE": 8.14}, {"member": "CoSi₂ (Si site)", "r²SCAN": 7.78, "r²SCAN+rVV10": 7.68, "PBEsol": 7.35, "RPBE": 7.56}, {"member": "NiSi₂ (Ni site)", "note": "That vacancy isn't a plain one: with the guest a host atom takes another element's site.", "r²SCAN": 9.52, "r²SCAN+rVV10": 9.44, "PBEsol": 8.87, "RPBE": 8.83}, {"member": "NiSi₂ (Si site)", "r²SCAN": 6.78, "r²SCAN+rVV10": 6.7, "PBEsol": 6.52, "RPBE": 6.64}, {"member": "Ni₂Si (Ni site)", "note": "Ni has 2 kinds of site, and its lowest vacancy found is on the Wyckoff site 4c alone, and on another site 4c with the guest, so the binding energy includes that move. Its own record lists a doubt.", "r²SCAN": 9.24, "r²SCAN+rVV10": 9.16, "PBEsol": 8.74, "RPBE": 8.82}, {"member": "Ni₂Si (Si site)", "note": "Its own record lists a doubt.", "r²SCAN": 8.28, "r²SCAN+rVV10": 8.24, "PBEsol": 8.13, "RPBE": 8.05}, {"member": "Ni₃Si (Ni site)", "note": "In the lowest interstitial at least one of the host's atoms has left its own site, which may take a high barrier. The values assume that such an atom stays near, though it may go off altogether and leave the guest with a vacancy. By the quicker settings, the guest in the undisturbed crystal lies about 0.8 eV higher, and would have a higher solution energy, a stronger binding to vacancies and perhaps a lower barrier, by up to that much. That vacancy isn't a plain one: with the guest a host atom takes another element's site. Its own record lists a doubt.", "r²SCAN": 8.74, "r²SCAN+rVV10": 8.67, "PBEsol": 8.5, "RPBE": 8.55}, {"member": "Ni₃Si (Si site)", "note": "In the lowest interstitial at least one of the host's atoms has left its own site, which may take a high barrier. The values assume that such an atom stays near, though it may go off altogether and leave the guest with a vacancy. By the quicker settings, the guest in the undisturbed crystal lies about 0.8 eV higher, and would have a higher solution energy, a stronger binding to vacancies and perhaps a lower barrier, by up to that much. Its own record lists a doubt.", "r²SCAN": 8.97, "r²SCAN+rVV10": 8.93, "PBEsol": 8.94, "RPBE": 8.74}, {"member": "ZrSi₂ (Si site)", "note": "Si has 2 kinds of site, and its lowest vacancy found is on the Wyckoff site 4c alone, and on another site 4c with the guest, so the binding energy includes that move.", "r²SCAN": 5.38, "r²SCAN+rVV10": 5.33, "PBEsol": 5.59, "RPBE": 5.73}, {"member": "ZrSi₂ (Zr site)", "r²SCAN": 8.47, "r²SCAN+rVV10": 8.37, "PBEsol": 8.17, "RPBE": 8.4}, {"member": "NbSi₂ (Nb site)", "note": "In the lowest interstitial at least one of the host's atoms has left its own site, which may take a high barrier. The values assume that such an atom stays near, though it may go off altogether and leave the guest with a vacancy. Its own record lists a doubt.", "r²SCAN": 10.22, "r²SCAN+rVV10": 10.13, "PBEsol": 9.64, "RPBE": 10.03}, {"member": "NbSi₂ (Si site)", "note": "In the lowest interstitial at least one of the host's atoms has left its own site, which may take a high barrier. The values assume that such an atom stays near, though it may go off altogether and leave the guest with a vacancy. Its own record lists a doubt.", "r²SCAN": 7.66, "r²SCAN+rVV10": 7.56, "PBEsol": 7.53, "RPBE": 7.92}, {"member": "Mo₃Si (Mo site)", "note": "Its own record lists a doubt.", "r²SCAN": 9.1, "r²SCAN+rVV10": 8.98, "PBEsol": 8.52, "RPBE": 9.02}, {"member": "Mo₃Si (Si site)", "note": "Its own record lists a doubt.", "r²SCAN": 10.83, "r²SCAN+rVV10": 10.73, "PBEsol": 10.31, "RPBE": 10.69}, {"member": "CsCl-type RuSi (Ru site)", "note": "Its own record lists a doubt.", "r²SCAN": 10.84, "r²SCAN+rVV10": 10.75, "PBEsol": 9.85, "RPBE": 10.16}, {"member": "CsCl-type RuSi (Si site)", "note": "Its own record lists a doubt.", "r²SCAN": 7.42, "r²SCAN+rVV10": 7.36, "PBEsol": 7.31, "RPBE": 7.57}, {"member": "RhSi (Rh site)", "note": "That vacancy isn't a plain one: with the guest a host atom leaves its site. Its own record lists a doubt.", "r²SCAN": 8.48, "r²SCAN+rVV10": 8.41, "PBEsol": 8.3, "RPBE": 8.49}, {"member": "RhSi (Si site)", "note": "Its own record lists a doubt.", "r²SCAN": 7.48, "r²SCAN+rVV10": 7.45, "PBEsol": 7.62, "RPBE": 7.68}, {"member": "Pd₂Si (Pd site)", "note": "Pd has 2 kinds of site, and its lowest vacancy found is on the Wyckoff site 3g with or without the guest. That vacancy isn't a plain one: with the guest a host atom leaves its site. Its own record lists a doubt.", "r²SCAN": 5.17, "r²SCAN+rVV10": 5.23, "PBEsol": 5.6, "RPBE": 5.29}, {"member": "Pd₂Si (Si site)", "note": "Si has 2 kinds of site, and its lowest vacancy found is on the Wyckoff site 2c with or without the guest. Its own record lists a doubt.", "r²SCAN": 5.75, "r²SCAN+rVV10": 5.86, "PBEsol": 6.5, "RPBE": 5.88}, {"member": "TaSi₂ (Si site)", "r²SCAN": 8.22, "r²SCAN+rVV10": 8.12, "PBEsol": 7.95, "RPBE": 8.3}, {"member": "TaSi₂ (Ta site)", "r²SCAN": 10.2, "r²SCAN+rVV10": 10.09, "PBEsol": 9.51, "RPBE": 9.9}, {"member": "IrSi (Ir site)", "note": "That vacancy isn't a plain one: with the guest a host atom leaves its site. Its own record lists a doubt.", "r²SCAN": 7.74, "r²SCAN+rVV10": 7.67, "PBEsol": 7.36, "RPBE": 7.71}, {"member": "IrSi (Si site)", "note": "Its own record lists a doubt.", "r²SCAN": 8.25, "r²SCAN+rVV10": 8.23, "PBEsol": 8.21, "RPBE": 8.33}], "agreement": {"margin": 0.03, "all methods": {"on_each_member's_sign": {"agree": 36, "disagree": 0}, "on_each_pair's_order": {"agree": 588, "disagree": 24, "too_close_to_tell": 18}}, "r²SCAN+rVV10 against r²SCAN": {"on_each_member's_sign": {"agree": 36, "disagree": 0}, "on_each_pair's_order": {"agree": 620, "disagree": 0, "too_close_to_tell": 10}, "mean_difference": -0.0744, "mean_absolute_difference_as_percent_of_the_mean_size": 1.0, "mean_absolute_difference_in_changes_between_members_as_percent_of_their_mean_size": 2.4}, "PBEsol against r²SCAN": {"on_each_member's_sign": {"agree": 36, "disagree": 0}, "on_each_pair's_order": {"agree": 601, "disagree": 14, "too_close_to_tell": 15}, "mean_difference": -0.275, "mean_absolute_difference_as_percent_of_the_mean_size": 4.3, "mean_absolute_difference_in_changes_between_members_as_percent_of_their_mean_size": 21.0}, "RPBE against r²SCAN": {"on_each_member's_sign": {"agree": 36, "disagree": 0}, "on_each_pair's_order": {"agree": 604, "disagree": 12, "too_close_to_tell": 14}, "mean_difference": -0.0806, "mean_absolute_difference_as_percent_of_the_mean_size": 2.6, "mean_absolute_difference_in_changes_between_members_as_percent_of_their_mean_size": 16.6}}}, {"quantity": "the static binding energy of an interstitial guest to the vacancy, positive where they attract, in eV", "methods_and_checks": ["Calculated in VASP, in an ideal crystal, at r²SCAN's structures, which began from learned potentials' searches. The other methods are single points. We found no sound measurement for this sort of guest and host, so these values are unchecked."], "members": [{"member": "C49 TiSi₂ (Si site)", "note": "In the lowest interstitial at least one of the host's atoms has left its own site, which may take a high barrier. The values assume that such an atom stays near, though it may go off altogether and leave the guest with a vacancy. Si has 2 kinds of site, and its lowest vacancy found is on the Wyckoff site 4c alone, and on another site 4c with the guest, so the binding energy includes that move. Its own record lists a doubt.", "r²SCAN": 4.58, "r²SCAN+rVV10": 4.69, "PBEsol": 4.86, "RPBE": 4.37}, {"member": "C49 TiSi₂ (Ti site)", "note": "In the lowest interstitial at least one of the host's atoms has left its own site, which may take a high barrier. The values assume that such an atom stays near, though it may go off altogether and leave the guest with a vacancy. Its own record lists a doubt.", "r²SCAN": 4.16, "r²SCAN+rVV10": 4.28, "PBEsol": 4.6, "RPBE": 4.13}, {"member": "TiSi (Si site)", "note": "Its own record lists a doubt.", "r²SCAN": 5.94, "r²SCAN+rVV10": 6.04, "PBEsol": 5.77, "RPBE": 5.38}, {"member": "TiSi (Ti site)", "note": "Its own record lists a doubt.", "r²SCAN": 4.49, "r²SCAN+rVV10": 4.57, "PBEsol": 4.43, "RPBE": 4.27}, {"member": "TiSi₂ (Si site)", "note": "Its own record lists a doubt.", "r²SCAN": 4.59, "r²SCAN+rVV10": 4.75, "PBEsol": 5.15, "RPBE": 4.44}, {"member": "TiSi₂ (Ti site)", "note": "That vacancy isn't a plain one: with the guest a host atom takes another element's site. Its own record lists a doubt.", "r²SCAN": 2.97, "r²SCAN+rVV10": 3.07, "PBEsol": 3.34, "RPBE": 2.95}, {"member": "Ti₅Si₃ (Si site)", "r²SCAN": 0.8, "r²SCAN+rVV10": 0.8, "PBEsol": 0.82, "RPBE": 0.87}, {"member": "Ti₅Si₃ (Ti site)", "note": "Ti has 2 kinds of site, and its lowest vacancy found is on the Wyckoff site 4d alone, and on the site 6g with the guest, so the binding energy includes that move.", "r²SCAN": 0.89, "r²SCAN+rVV10": 0.85, "PBEsol": 0.8, "RPBE": 0.99}, {"member": "VSi₂ (Si site)", "note": "In the lowest interstitial at least one of the host's atoms has left its own site, which may take a high barrier. The values assume that such an atom stays near, though it may go off altogether and leave the guest with a vacancy. Its own record lists a doubt.", "r²SCAN": 6.5, "r²SCAN+rVV10": 6.62, "PBEsol": 6.4, "RPBE": 5.97}, {"member": "VSi₂ (V site)", "note": "In the lowest interstitial at least one of the host's atoms has left its own site, which may take a high barrier. The values assume that such an atom stays near, though it may go off altogether and leave the guest with a vacancy. Its own record lists a doubt.", "r²SCAN": 4.98, "r²SCAN+rVV10": 5.06, "PBEsol": 5.0, "RPBE": 4.76}, {"member": "CoSi (Co site)", "note": "Its own record lists a doubt.", "r²SCAN": 4.75, "r²SCAN+rVV10": 4.89, "PBEsol": 4.81, "RPBE": 4.38}, {"member": "CoSi (Si site)", "note": "Its own record lists a doubt.", "r²SCAN": 7.39, "r²SCAN+rVV10": 7.58, "PBEsol": 7.4, "RPBE": 6.59}, {"member": "CoSi₂ (Co site)", "r²SCAN": 1.68, "r²SCAN+rVV10": 1.63, "PBEsol": 1.43, "RPBE": 1.49}, {"member": "CoSi₂ (Si site)", "r²SCAN": 2.14, "r²SCAN+rVV10": 2.2, "PBEsol": 2.38, "RPBE": 2.0}, {"member": "NiSi₂ (Ni site)", "note": "That vacancy isn't a plain one: with the guest a host atom takes another element's site.", "r²SCAN": 3.36, "r²SCAN+rVV10": 3.32, "PBEsol": 2.76, "RPBE": 2.8}, {"member": "NiSi₂ (Si site)", "r²SCAN": 3.85, "r²SCAN+rVV10": 3.9, "PBEsol": 3.52, "RPBE": 3.47}, {"member": "Ni₂Si (Ni site)", "note": "Ni has 2 kinds of site, and its lowest vacancy found is on the Wyckoff site 4c alone, and on another site 4c with the guest, so the binding energy includes that move. Its own record lists a doubt.", "r²SCAN+rVV10": 3.24, "PBEsol": 3.38, "RPBE": 2.96}, {"member": "Ni₂Si (Si site)", "note": "Its own record lists a doubt.", "r²SCAN": 4.93, "r²SCAN+rVV10": 5.11, "PBEsol": 5.08, "RPBE": 4.39}, {"member": "Ni₃Si (Ni site)", "note": "In the lowest interstitial at least one of the host's atoms has left its own site, which may take a high barrier. The values assume that such an atom stays near, though it may go off altogether and leave the guest with a vacancy. By the quicker settings, the guest in the undisturbed crystal lies about 0.8 eV higher, and would have a higher solution energy, a stronger binding to vacancies and perhaps a lower barrier, by up to that much. That vacancy isn't a plain one: with the guest a host atom takes another element's site. Its own record lists a doubt.", "r²SCAN": 4.67, "r²SCAN+rVV10": 4.86, "PBEsol": 4.81, "RPBE": 4.05}, {"member": "Ni₃Si (Si site)", "note": "In the lowest interstitial at least one of the host's atoms has left its own site, which may take a high barrier. The values assume that such an atom stays near, though it may go off altogether and leave the guest with a vacancy. By the quicker settings, the guest in the undisturbed crystal lies about 0.8 eV higher, and would have a higher solution energy, a stronger binding to vacancies and perhaps a lower barrier, by up to that much. Its own record lists a doubt.", "r²SCAN": 6.57, "r²SCAN+rVV10": 6.8, "PBEsol": 6.75, "RPBE": 5.78}, {"member": "ZrSi₂ (Si site)", "note": "Si has 2 kinds of site, and its lowest vacancy found is on the Wyckoff site 4c alone, and on another site 4c with the guest, so the binding energy includes that move.", "r²SCAN": 3.62, "r²SCAN+rVV10": 3.69, "PBEsol": 3.82, "RPBE": 3.58}, {"member": "ZrSi₂ (Zr site)", "r²SCAN": 3.35, "r²SCAN+rVV10": 3.45, "PBEsol": 3.63, "RPBE": 3.36}, {"member": "NbSi₂ (Nb site)", "note": "In the lowest interstitial at least one of the host's atoms has left its own site, which may take a high barrier. The values assume that such an atom stays near, though it may go off altogether and leave the guest with a vacancy. Its own record lists a doubt.", "r²SCAN": 4.34, "r²SCAN+rVV10": 4.42, "PBEsol": 4.54, "RPBE": 4.32}, {"member": "NbSi₂ (Si site)", "note": "In the lowest interstitial at least one of the host's atoms has left its own site, which may take a high barrier. The values assume that such an atom stays near, though it may go off altogether and leave the guest with a vacancy. Its own record lists a doubt.", "r²SCAN": 5.34, "r²SCAN+rVV10": 5.48, "PBEsol": 5.58, "RPBE": 5.14}, {"member": "Mo₃Si (Mo site)", "note": "Its own record lists a doubt.", "r²SCAN": 6.99, "r²SCAN+rVV10": 7.13, "PBEsol": 6.89, "RPBE": 6.6}, {"member": "Mo₃Si (Si site)", "note": "Its own record lists a doubt.", "r²SCAN": 6.74, "r²SCAN+rVV10": 6.88, "PBEsol": 6.66, "RPBE": 6.36}, {"member": "CsCl-type RuSi (Ru site)", "note": "Its own record lists a doubt.", "r²SCAN+rVV10": 4.82, "PBEsol": 5.37, "RPBE": 4.76}, {"member": "CsCl-type RuSi (Si site)", "note": "Its own record lists a doubt.", "r²SCAN": 6.28, "r²SCAN+rVV10": 6.54, "PBEsol": 6.77, "RPBE": 5.91}, {"member": "RhSi (Rh site)", "note": "That vacancy isn't a plain one: with the guest a host atom leaves its site. Its own record lists a doubt.", "r²SCAN": 3.68, "r²SCAN+rVV10": 3.75, "PBEsol": 3.6, "RPBE": 3.48}, {"member": "RhSi (Si site)", "note": "Its own record lists a doubt.", "r²SCAN": 4.76, "r²SCAN+rVV10": 4.9, "PBEsol": 4.69, "RPBE": 4.32}, {"member": "Pd₂Si (Pd site)", "note": "Pd has 2 kinds of site, and its lowest vacancy found is on the Wyckoff site 3g with or without the guest. That vacancy isn't a plain one: with the guest a host atom leaves its site. Its own record lists a doubt.", "r²SCAN": 2.02, "r²SCAN+rVV10": 2.14, "PBEsol": 2.2, "RPBE": 1.89}, {"member": "Pd₂Si (Si site)", "note": "Si has 2 kinds of site, and its lowest vacancy found is on the Wyckoff site 2c with or without the guest. Its own record lists a doubt.", "r²SCAN": 2.2, "r²SCAN+rVV10": 2.31, "PBEsol": 2.54, "RPBE": 1.95}, {"member": "TaSi₂ (Si site)", "r²SCAN": 5.43, "r²SCAN+rVV10": 5.54, "PBEsol": 5.59, "RPBE": 5.17}, {"member": "TaSi₂ (Ta site)", "r²SCAN": 4.89, "r²SCAN+rVV10": 4.95, "PBEsol": 5.0, "RPBE": 4.75}, {"member": "IrSi (Ir site)", "note": "That vacancy isn't a plain one: with the guest a host atom leaves its site. Its own record lists a doubt.", "r²SCAN+rVV10": 2.32, "PBEsol": 2.48, "RPBE": 2.03}, {"member": "IrSi (Si site)", "note": "Its own record lists a doubt.", "r²SCAN+rVV10": 3.5, "PBEsol": 3.45, "RPBE": 2.94}]}]}